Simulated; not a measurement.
{"title": "Ordered monolayers of R–NH₂ (R = butyl) on bare monoclinic ZrO₂(001)", "method": "Plane-wave PAW DFT in VASP 6.6.1, at 0 K with no vibrations. rev-vdW-DF2 relaxed the structures, and r²SCAN+rVV10, optB88-vdW and BEEF-vdW are single points on those. The three vdW-DFs use VASP's recommended PAW datasets at 500 eV, and r²SCAN+rVV10 harder ones at 600 eV. The single points have real-space projectors, a dipole correction and on a metal a finer mesh of k-points than the relaxations. Smearing is Gaussian, of 0.15 eV on a metal and otherwise 0.03, and energies are extrapolated to none. At each density, rigid molecules with extended chains were packed from random starts, the learned potential PET-MAD-S with D3 relaxed and varied the best of those, and DFT relaxed the lowest few. The free molecule is the lowest of up to four conformers, with its chain extended. A second search on the potential began from the lowest arrangements of the heads and their protons that it had found with ethyl tails.", "known_errors": "This kind of calculation missed our marks against measured monolayers, each of which was compared at its measured density, or else at the one with the lowest energy per molecule. For 33 layers the change of work function was off by 0.5 to 0.6 eV (69 to 87%, by the functional), mostly too negative, which is about as poor as guessing one value. Only 8 of those were measured from a clean face, and there rev-vdW-DF2 was off by 0.4 eV (56%). The tilts of 22 were off by 23° (109%), mostly too large. The thicknesses of 13 were off by 18%, and the densities of 18 by 19%, both mostly too small. The energies are unchecked. A second, harder search of 55 random layers found a packing over 0.1 eV lower for 3 of them, by up to 0.3 eV (16%). It moved their changes of work function, which depend strongly on the packing, by about 0.14 eV (12%) on average, and by up to 1.6 eV. Finer k-points moved 16 layers' energies by at most 0.02 eV (0.3% on average). The layer is a perfect crystal with at most three molecules in its cell, on a flat face. So small a cell can space the heads unevenly, which overstates a layer's crowding. A real layer has disordered chains, domains and pinholes, and may rebuild the face, as thiolates do on Cu, Ag and Au by binding adatoms. The search started from the stated form of the head, with acidic protons free to move, so another form may be lower. No barrier to forming the layer, or to its falling apart, was calculated. The energies leave out the entropy that a gas loses on binding, and any solvent, so they don't by themselves say which density forms. ", "face": {"name": "bare monoclinic ZrO₂(001)", "made": "The slab was cut from the bulk crystal, with 4 trilayers, of which the lowest is held. Its back is bare and relaxed. It keeps the lattice constants of r²SCAN+rVV10, and was relaxed again in each layer's own cell.", "reference": "In some cells the clean face takes another form, which in rev-vdW-DF2 lowers its energy by 0.14 eV per nm², and changes its work function by +0.34 eV. The energies and changes of work function all count from that form, whose gain per area and vacuum level are from runs in one such cell."}, "molecule": {"formula": "C₄H₁₁N", "smiles": "NCCCC", "R": "butyl"}, "equation": "R–NH₂ → RNH₂*", "notation": "* marks what is on the face, and a negative energy is downhill from the clean face and the gas. A tilt is from the face's normal, and the thickness runs from the clean face's highest atom to each molecule's highest, both other than H, and is averaged over the cell's molecules. The change of work function is that of the vacuum level over the face, against that under the slab. It leaves out band bending.", "layers": [{"molecules_per_nm²": 3.73, "area_per_molecule_Å²": 26.8, "molecules_in_the_cell": 1, "k_points": "3×3", "energy_of_the_equation_per_molecule_eV": {"rev-vdW-DF2": -1.65, "r²SCAN+rVV10": -1.75, "optB88-vdW": -1.89, "BEEF-vdW": -1.26}, "energy_per_area_in_rev-vdW-DF2_eV_per_nm²": -6.1, "change_of_work_function_eV": {"rev-vdW-DF2": -2.69, "r²SCAN+rVV10": -2.74, "optB88-vdW": -2.7, "BEEF-vdW": -2.69}, "tilt_of_each_tail_degrees": [62], "thickness_Å": 3.9, "gauche_bonds_within_the_cell's_tails": 0, "each_molecule's_bonds_to_the_face_Å": ["N–Zr 2.40"], "packings_relaxed_with_the_potential": 210, "DFT's_other_packings_above_it_eV_per_molecule": [0.06, 0.1]}, {"molecules_per_nm²": 2.48, "area_per_molecule_Å²": 40.2, "molecules_in_the_cell": 2, "k_points": "2×3", "energy_of_the_equation_per_molecule_eV": {"rev-vdW-DF2": -1.81, "r²SCAN+rVV10": -1.9, "optB88-vdW": -2.03, "BEEF-vdW": -1.43}, "energy_per_area_in_rev-vdW-DF2_eV_per_nm²": -4.5, "change_of_work_function_eV": {"rev-vdW-DF2": -1.85, "r²SCAN+rVV10": -1.88, "optB88-vdW": -1.86, "BEEF-vdW": -1.85}, "tilt_of_each_tail_degrees": [69, 72], "thickness_Å": 3.6, "gauche_bonds_within_the_cell's_tails": 0, "each_molecule's_bonds_to_the_face_Å": ["N–Zr 2.35", "N–Zr 2.38"], "packings_relaxed_with_the_potential": 239, "DFT's_other_packings_above_it_eV_per_molecule": [0.18, 0.2], "notes_on_the_results": {"doubts": ["One of the face's O has moved by 1.7 Å under the layer, and the values include that change of the face."]}}], "between_the_densities": {"molecules_per_nm²_with_the_lowest_energy_per_molecule": {"rev-vdW-DF2": 2.48, "r²SCAN+rVV10": 2.48, "optB88-vdW": 2.48, "BEEF-vdW": 2.48}, "one_density_is_within_0.05_eV_of_the_lowest_in_every_method": true, "energy_of_each_added_molecule_eV": {"from 2.48 to 3.73 per nm²": {"rev-vdW-DF2": -1.3, "r²SCAN+rVV10": -1.5, "optB88-vdW": -1.6, "BEEF-vdW": -0.9}}, "note": "An added molecule's energy is a small difference between two layers, which magnifies their errors several times."}, "structure_of_one_layer": {"molecules_per_nm²": 3.73, "cell_Å": [[5.128, 0.0, 0.0], [0.0, 5.232, 0.0], [0.0, 0.0, 36.0]], "atoms_Å": ["O 4.07 3.73 1.00 held", "O 1.31 1.07 1.24 held", "Zr 2.83 5.00 1.90 held", "Zr 0.12 2.43 2.08 held", "O 1.55 3.73 2.69 held", "O 3.70 1.30 2.99 held", "O 3.97 3.99 3.60", "O 0.92 1.59 4.00", "Zr 2.51 2.83 4.51", "Zr 4.82 0.22 4.84", "O 1.27 4.21 5.32", "O 3.25 1.31 5.78", "O 3.65 3.87 6.24", "O 0.49 0.99 6.71", "Zr 2.11 4.99 7.17", "Zr 4.38 2.37 7.53", "O 0.90 3.57 7.95", "O 2.87 1.24 8.46", "O 3.27 3.93 8.97", "O 0.14 1.55 9.40", "Zr 1.67 2.80 9.84", "Zr 4.02 0.21 10.20", "O 0.61 4.27 10.70", "O 2.84 1.67 11.08", "N -1.75 -0.88 12.24", "C -0.78 -0.82 13.36", "C -0.21 0.58 13.60", "C 0.80 0.56 14.75", "C 1.46 1.92 14.99", "H -1.93 -1.89 12.04", "H -2.65 -0.44 12.48", "H 0.04 -1.50 13.09", "H -1.24 -1.20 14.29", "H 0.29 0.94 12.68", "H -1.03 1.29 13.82", "H 1.58 -0.19 14.53", "H 0.31 0.22 15.68", "H 1.93 2.29 14.06", "H 0.72 2.67 15.31", "H 2.24 1.86 15.77"]}, "run_times": ["rev-vdW-DF2 relaxation of a molecule in VASP, with the learned potential PET-MAD-S choosing the steps, 2 runs (16 atoms): 189 to 276 s each on 32 vCPUs (AMD EPYC).", "single points of a molecule in VASP, in rev-vdW-DF2, optB88-vdW, BEEF-vdW (16 atoms): 224 s on 32 vCPUs (AMD EPYC).", "single points of a molecule in VASP, in r²SCAN+rVV10 (16 atoms): 197 s on 32 vCPUs (Intel Xeon).", "search over packings with the learned potential PET-MAD-S and D3, 6 runs (34 to 40 atoms): 137 to 359 s each on 16 vCPUs (AMD EPYC, Intel Xeon).", "rev-vdW-DF2 relaxation in VASP, with the learned potential PET-MAD-S choosing the steps, 5 runs (24 to 40 atoms): 239 to 402 s each on 16 vCPUs (AMD EPYC, Intel Xeon).", "single points in VASP, in rev-vdW-DF2, optB88-vdW, BEEF-vdW, 2 runs (24 to 40 atoms): 319 to 408 s each on 16 vCPUs (AMD EPYC).", "single points in VASP, in r²SCAN+rVV10, 4 runs (24 to 104 atoms): 184 to 1,571 s each on 32 vCPUs (AMD EPYC).", "single points in VASP, in rev-vdW-DF2, with spin (40 atoms): 270 s on 16 vCPUs (AMD EPYC).", "search over packings with the learned potential PET-MAD-S and D3, 7 runs (92 to 104 atoms): 364 to 604 s each on 32 vCPUs (AMD EPYC, Intel Xeon).", "rev-vdW-DF2 relaxation in VASP, with the learned potential PET-MAD-S choosing the steps, 5 runs (72 to 104 atoms): 754 to 1,527 s each on 32 vCPUs (AMD EPYC).", "single points in VASP, in rev-vdW-DF2, optB88-vdW, BEEF-vdW, 2 runs (72 to 104 atoms): 792 to 1,152 s each on 32 vCPUs (AMD EPYC).", "single points in VASP, in rev-vdW-DF2, with spin (104 atoms): 1,126 s on 32 vCPUs (AMD EPYC)."]}